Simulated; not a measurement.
{"property": "local vibrational modes of a defect", "host": "α-Al₂O₃", "formula": "Al2O3", "defect": "C on a site of O paired with an interstitial Cu", "symbol": "C_O–Cu_i", "charge": "0", "space_group_of_the_host": "R-3c", "series": ["Local modes of C on a site of O paired with another defect, in α-Al₂O₃", "Local modes of C_O–Cu_i in α-Al₂O₃, by charge", "Local modes of C_O–Cu_i(0) across hosts"], "method": "Every value is calculated by DFT, and not measured, in the plane-wave PAW program VASP 6.6.1, and is in the meta-GGA r²SCAN unless it's under another method's name. The cell has 80 sites, on the lattice of r²SCAN in our DFT code, with one mean-value k-point, a cutoff of 500 eV and the PAW files Al, C_GW_new, Cu_GW and O_GW_new. Each run began with a rough one in PBEsol. The form and spin that it starts from were the lowest at this charge in HSE06, in a search of many sites, shapes and spins in our DFT code, on an earlier build, in which this charge is stable for some Fermi levels. That leaves out states whose carrier spreads into the host's bands. Such a search misses a lower form in about 4% of cases. r²SCAN relaxed that start, and moved the light atom (C#1) by ±0.02 Å along three axes. The other force constants began as the perfect supercell's in r²SCAN, with guessed springs for new bonds. Those that a local mode needs were then calculated, by further moves along it, until at least 95% of it lay along calculated moves. That analysis is by our own code. To compare methods, the screened hybrid HSE06 and the GGAs PBEsol and RPBE were each set to relax the defect in that cell, and to move it there along the highest of those modes, up to three (only the highest of a degenerate set), allowing for a small change in their shape. All keep that one lattice. Each method's own would change its values. There is no dispersion term, spin–orbit coupling, temperature or zero-point expansion of the lattice.", "lab_check": "For modes of heavier atoms, r²SCAN passed a check against 45 measured lines in semiconductors, with none in an oxide. It found no mode for one. Its harmonic values of the rest were 2.0% off on average and 9% at worst, and its changes between defects in one host were 8% off, with the right sign in 269 of the 270 that were over 3%. HSE06 was about 2% off, and PBEsol and RPBE 3 to 4% too low. Over both H and heavier atoms, 45 isotope shifts were 4.6% off. Most of the measured lines were read in abstracts, reviews and tables, and no mode in a gap of the host's bands was among them.", "known_error": "In 95 defects in oxides, nitrides and other crystals with wide gaps, a cell of about twice this size changed local modes by 0.5% on average and 2.6% at most, but for one that relaxed otherwise. A 2×2×2 k-mesh changed those of about 120 defects by 0.2% on average and 3% at most. Harder PAW files at 950 eV changed 115 defects' modes by 0.5% on average and 7% at most. Moving every atom changed three defects' by at most 0.2%. A mode near a band's edge can count as local in one cell and not in another, and one can be missed if it's weakly localised, above all in a gap, or if it lies mostly on a displaced neighbour. Under 1,000 cm⁻¹ HSE06's values, which come from its forces, are now and then rough. ", "definitions": "A local mode here lies outside the perfect crystal's phonon bands (over 1% above their top, or in a gap and 2.5% clear of them), and has at least 30% of its kinetic energy on the light atoms and their neighbours. The defect's other atoms may have modes of their own, which are given apart, and only where they were calculated and lie over 2% above the bands. The point group is that of the atoms within about 3 Å of the defect, to 0.05 Å. Modes that it makes degenerate are given as one, at their mean, since the cell's shape and its k-points can split them, and can lower the point group too. Wavenumbers are harmonic unless they're called anharmonic, and are for each element's commonest isotope. Whether a mode shows in infrared absorption or Raman scattering isn't calculated. A light atom's force constants and own wavenumbers are with every other atom held, along its three principal axes, and aren't lines of a spectrum. Its quartiles are those of the wavenumbers among which its kinetic energy along that axis is shared once all atoms move. Inside the host's bands these are rough, since they rest mostly on the perfect crystal's force constants, and are no sharp lines. A small v is a vacancy.", "structure_in_r²SCAN": {"shape": "One C lies on a 4-fold site of O, with 4 Al at 1.89 to 1.99 Å and 1 Cu at 1.90 Å. One Cu lies between the sites, with 1 C at 1.90 Å, 5 O at 2.03 to 2.10 Å and 2 Al at 2.20 to 2.23 Å. Those two atoms are 1.90 Å apart.", "point_group": "C1", "atoms_Å": {"C#1": "0.000 0.000 0.000", "Al#2": "-1.696 -0.055 0.827", "Cu#3": "0.732 -1.387 1.073", "Al#4": "0.698 -1.391 -1.129", "Al#5": "0.764 1.265 -1.273", "Al#6": "0.670 1.328 1.316"}, "largest_force_left_eV/Å": 0.006}, "electrons_in_r²SCAN": {"net_spin_μB": 1, "moments_in_the_atoms'_spheres_μB": {"C#1": 0.2, "Cu#3": 0.38}, "least_gap_within_one_spin_at_the_k_point_eV": 1.43, "energies_of_other_net_spins_above_it_unrelaxed_eV": {"3 μB": 5.47}}, "top_of_the_host's_phonon_bands_in_r²SCAN": "877 cm⁻¹, from the force constants of a perfect cell of 190 sites. Those lack the long-range field of the longest longitudinal optical waves, which may lie higher, or in a gap. Without that field a gap among the optical bands can also close, and a mode in it then isn't listed.", "local_modes": [{"r²SCAN_wavenumber_cm⁻¹": 967, "degeneracy": 1, "lies": "10% above the host's phonon bands", "shares_of_its_kinetic_energy": {"C#1": 0.78, "Al#2": 0.07, "Al#4": 0.04}, "moves_for_a_longest_of_1": {"C#1": "0.71 -0.09 -0.70", "Al#2": "-0.18 0.01 0.10", "Al#4": "-0.05 0.08 0.11", "Al#5": "-0.05 -0.05 0.07"}, "changes_of_bonds_with_those_moves": {"C#1–Al#2": 1.15, "C#1–Al#4": -0.87, "C#1–Al#5": -0.77, "C#1–Al#6": 0.31}, "direction_of_C#1's_move": "46° from the c axis", "isotopes_in_r²SCAN": [{"change": "¹³C in place of ¹²C at C#1", "wavenumber_cm⁻¹": 938, "shift_cm⁻¹": -28.9}], "by_method_cm⁻¹": {"r²SCAN": 967, "HSE06": 968, "PBEsol": 949, "RPBE": 963}, "methods'_range_as_%_of_their_mean": 2.0}, {"r²SCAN_wavenumber_cm⁻¹": 894, "degeneracy": 1, "lies": "2% above the host's phonon bands, but so near them that the longest longitudinal optical waves, which the cell lacks, may reach it", "shares_of_its_kinetic_energy": {"C#1": 0.68, "Al#4": 0.05, "Al#5": 0.03}, "moves_for_a_longest_of_1": {"C#1": "-0.07 -0.99 0.07", "Al#2": "0.04 0.04 -0.01", "Cu#3": "-0.02 0.04 -0.04", "Al#4": "-0.04 0.13 0.11", "Al#5": "0.06 0.12 -0.06", "Al#6": "0.03 0.09 0.04"}, "changes_of_bonds_with_those_moves": {"C#1–Al#2": -0.17, "C#1–Cu#3": -0.8, "C#1–Al#4": -0.82, "C#1–Al#5": 0.86, "C#1–Al#6": 0.74}, "direction_of_C#1's_move": "86° from the c axis", "isotopes_in_r²SCAN": [{"change": "¹³C in place of ¹²C at C#1", "no_value": "It then mixes with other modes, or no longer counts as local."}], "by_method_cm⁻¹": {"r²SCAN": 894, "HSE06": 894, "PBEsol": 877, "RPBE": 883}, "methods'_range_as_%_of_their_mean": 1.9}], "light_atoms_in_r²SCAN": [{"atom": "C#1", "neighbours_Å": {"Al#2": 1.887, "Cu#3": 1.9, "Al#4": 1.922, "Al#5": 1.951, "Al#6": 1.986}, "principal_axes": [{"axis": "0.71 -0.05 -0.70", "force_constant_eV/Å²": 34.9, "own_wavenumber_cm⁻¹": 890, "quartiles_cm⁻¹": [970, 970, 970]}, {"axis": "0.03 -1.00 0.09", "force_constant_eV/Å²": 29.6, "own_wavenumber_cm⁻¹": 820, "quartiles_cm⁻¹": [820, 890, 890]}, {"axis": "0.70 0.08 0.70", "force_constant_eV/Å²": 20.2, "own_wavenumber_cm⁻¹": 676, "quartiles_cm⁻¹": [590, 710, 790]}]}], "bonds_by_method_Å": {"mean from C#1 to Al#2, Al#4 and Al#5": {"r²SCAN": 1.92, "HSE06": 1.919, "PBEsol": 1.922, "RPBE": 1.918}}, "host_crystal": {"primitive_cell_Å": ["-4.7596 0.0000 0.0000", "2.3798 -4.1219 0.0000", "-2.3798 1.3740 4.3321"], "supercell_matrices": {"80 sites": [[-2, -2, 0], [-2, 0, 0], [0, 0, -2]]}}, "run_times": ["r²SCAN relaxation, force constants and local modes, in VASP, in the small cell (81 atoms): 1,656 s on 16 vCPUs (AMD EPYC).", "HSE06 relaxation and displacements, in VASP, in the small cell (81 atoms): 3,253 s on 32 vCPUs (AMD EPYC).", "PBEsol relaxation and displacements, in VASP, in the small cell (81 atoms): 625 s on 16 vCPUs (AMD EPYC).", "RPBE relaxation and displacements, in VASP, in the small cell (81 atoms): 616 s on 16 vCPUs (AMD EPYC).", "r²SCAN single point at another spin, in VASP, in the small cell (81 atoms): 121 s on 16 vCPUs (AMD EPYC)."]}